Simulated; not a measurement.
{"series": "Wet etching by OH⁻, with 3 further water molecules: Si(GeH₃)–H, with H or OH on the centre", "what_changes": "the number of OH groups on the centre", "about": "These values are gathered from the members' own records, and the series may have further members that aren't given here. A pair of members is compared in the methods that have both. The methods disagree on it if two put it in opposite orders, each by more than any stated margin, and it's otherwise too close to tell if one is within that margin. Signs are counted likewise. A percentage is null where the mean size is within the margin. Agreement between methods doesn't show that they're right.", "quantities": [{"quantity": "the free-energy barrier at 25 °C, in kJ/mol, as the largest rise from the separate reactants, their complex or an intermediate", "methods_and_checks": ["Each cluster is a free molecule, whose name gives the bond that breaks after a dash, or as atoms 1 and 2 of its SMILES, and one step's rate isn't a film's etch rate. The functionals' values are def2-TZVPD single points by PySCF 2.15.1, in SMD water unless another continuum is named, on B3LYP-D4's structures, which a learned potential proposed, and with B3LYP-D4's vibrations. Any CCSD(T) is Psi4 1.11's DLPNO, with MP2's correction to the basis limit and ωB97M-V's solvation. The separate reactants are the cluster alone, and the etchant with its waters, each at 1 mol/L but for water, which is pure. Every method's barrier is along the path whose top is the lowest found by ωB97M-V, though it may start from a minimum beside that path, and every method's highest free energy is on that same path, which needn't be the lowest by the other methods. These calculations missed their check against measurements. ωB97M-V's barriers are 13 kJ/mol (17%) off on average for molecules in water, and order 49 of 53 clearly different pairs rightly, but its differences are about as far off as the measured ones are large. Against films' etch rates it's 27 kJ/mol (30%) off for Si, Ge and their compounds, and 44 (54%) too low for metals' oxides. It orders only 24 of 35 clear pairs of films rightly, and wrongly makes nitride faster than silica in dilute HF, and Ge slower than Si in H₂O₂.", "Water's own path also runs in such a bath, so a barrier above water's doesn't mean that this etchant slows the step."], "members": [{"member": "SiH₂(GeH₃)–H", "note": "Associative.", "ωB97M-V": 67.8, "PBE0-D3(BJ)": 66.3, "r²SCAN-D4": 63.5, "LC-ωPBE-D3(BJ)": 75.1, "CCSD(T)": 75.9, "ωB97M-V in C-PCM": 65.2}, {"member": "SiH(GeH₃)(OH)–H", "note": "Associative.", "ωB97M-V": 56.0, "PBE0-D3(BJ)": 59.8, "r²SCAN-D4": 54.4, "LC-ωPBE-D3(BJ)": 59.1, "CCSD(T)": 68.3, "ωB97M-V in C-PCM": 52.0}, {"member": "Si(GeH₃)(OH)₂–H", "note": "Associative.", "ωB97M-V": 47.6, "PBE0-D3(BJ)": 53.6, "r²SCAN-D4": 50.2, "LC-ωPBE-D3(BJ)": 49.6, "CCSD(T)": 55.0, "ωB97M-V in C-PCM": 42.0}], "agreement": {"margin": 4.0, "all methods": {"on_each_member's_sign": {"agree": 3, "disagree": 0}, "on_each_pair's_order": {"agree": 3, "disagree": 0}}, "PBE0-D3(BJ) against ωB97M-V": {"on_each_member's_sign": {"agree": 3, "disagree": 0}, "on_each_pair's_order": {"agree": 3, "disagree": 0}, "mean_difference": 2.77, "mean_absolute_difference_as_percent_of_the_mean_size": 6.6, "mean_absolute_difference_in_changes_between_members_as_percent_of_their_mean_size": 37.1}, "r²SCAN-D4 against ωB97M-V": {"on_each_member's_sign": {"agree": 3, "disagree": 0}, "on_each_pair's_order": {"agree": 3, "disagree": 0}, "mean_difference": -1.1, "mean_absolute_difference_as_percent_of_the_mean_size": 5.0, "mean_absolute_difference_in_changes_between_members_as_percent_of_their_mean_size": 34.2}, "LC-ωPBE-D3(BJ) against ωB97M-V": {"on_each_member's_sign": {"agree": 3, "disagree": 0}, "on_each_pair's_order": {"agree": 3, "disagree": 0}, "mean_difference": 4.13, "mean_absolute_difference_as_percent_of_the_mean_size": 7.2, "mean_absolute_difference_in_changes_between_members_as_percent_of_their_mean_size": 26.2}, "CCSD(T) against ωB97M-V": {"on_each_member's_sign": {"agree": 3, "disagree": 0}, "on_each_pair's_order": {"agree": 3, "disagree": 0}, "mean_difference": 9.27, "mean_absolute_difference_as_percent_of_the_mean_size": 16.2, "mean_absolute_difference_in_changes_between_members_as_percent_of_their_mean_size": 24.3}, "ωB97M-V in C-PCM against ωB97M-V": {"on_each_member's_sign": {"agree": 3, "disagree": 0}, "on_each_pair's_order": {"agree": 3, "disagree": 0}, "mean_difference": -4.07, "mean_absolute_difference_as_percent_of_the_mean_size": 7.1, "mean_absolute_difference_in_changes_between_members_as_percent_of_their_mean_size": 14.9}}}, {"quantity": "the path's highest free energy above the separate reactants at 25 °C, in kJ/mol", "methods_and_checks": ["Each cluster is a free molecule, whose name gives the bond that breaks after a dash, or as atoms 1 and 2 of its SMILES, and one step's rate isn't a film's etch rate. The functionals' values are def2-TZVPD single points by PySCF 2.15.1, in SMD water unless another continuum is named, on B3LYP-D4's structures, which a learned potential proposed, and with B3LYP-D4's vibrations. Any CCSD(T) is Psi4 1.11's DLPNO, with MP2's correction to the basis limit and ωB97M-V's solvation. The separate reactants are the cluster alone, and the etchant with its waters, each at 1 mol/L but for water, which is pure. Every method's barrier is along the path whose top is the lowest found by ωB97M-V, though it may start from a minimum beside that path, and every method's highest free energy is on that same path, which needn't be the lowest by the other methods. These calculations missed their check against measurements. ωB97M-V's barriers are 13 kJ/mol (17%) off on average for molecules in water, and order 49 of 53 clearly different pairs rightly, but its differences are about as far off as the measured ones are large. Against films' etch rates it's 27 kJ/mol (30%) off for Si, Ge and their compounds, and 44 (54%) too low for metals' oxides. It orders only 24 of 35 clear pairs of films rightly, and wrongly makes nitride faster than silica in dilute HF, and Ge slower than Si in H₂O₂.", "Water's own path also runs in such a bath, so a barrier above water's doesn't mean that this etchant slows the step."], "members": [{"member": "SiH₂(GeH₃)–H", "ωB97M-V": 67.8, "PBE0-D3(BJ)": 66.3, "r²SCAN-D4": 63.5, "LC-ωPBE-D3(BJ)": 75.1, "CCSD(T)": 75.9, "ωB97M-V in C-PCM": 65.2}, {"member": "SiH(GeH₃)(OH)–H", "ωB97M-V": 42.2, "PBE0-D3(BJ)": 44.2, "r²SCAN-D4": 35.9, "LC-ωPBE-D3(BJ)": 49.3, "CCSD(T)": 50.8, "ωB97M-V in C-PCM": 34.5}, {"member": "Si(GeH₃)(OH)₂–H", "ωB97M-V": 36.9, "PBE0-D3(BJ)": 40.4, "r²SCAN-D4": 32.2, "LC-ωPBE-D3(BJ)": 45.7, "CCSD(T)": 44.4, "ωB97M-V in C-PCM": 26.9}], "agreement": {"margin": 4.0, "all methods": {"on_each_member's_sign": {"agree": 3, "disagree": 0}, "on_each_pair's_order": {"agree": 2, "disagree": 0, "too_close_to_tell": 1}}, "PBE0-D3(BJ) against ωB97M-V": {"on_each_member's_sign": {"agree": 3, "disagree": 0}, "on_each_pair's_order": {"agree": 2, "disagree": 0, "too_close_to_tell": 1}, "mean_difference": 1.33, "mean_absolute_difference_as_percent_of_the_mean_size": 4.8, "mean_absolute_difference_in_changes_between_members_as_percent_of_their_mean_size": 16.2}, "r²SCAN-D4 against ωB97M-V": {"on_each_member's_sign": {"agree": 3, "disagree": 0}, "on_each_pair's_order": {"agree": 2, "disagree": 0, "too_close_to_tell": 1}, "mean_difference": -5.1, "mean_absolute_difference_as_percent_of_the_mean_size": 10.4, "mean_absolute_difference_in_changes_between_members_as_percent_of_their_mean_size": 6.5}, "LC-ωPBE-D3(BJ) against ωB97M-V": {"on_each_member's_sign": {"agree": 3, "disagree": 0}, "on_each_pair's_order": {"agree": 2, "disagree": 0, "too_close_to_tell": 1}, "mean_difference": 7.73, "mean_absolute_difference_as_percent_of_the_mean_size": 15.8, "mean_absolute_difference_in_changes_between_members_as_percent_of_their_mean_size": 5.5}, "CCSD(T) against ωB97M-V": {"on_each_member's_sign": {"agree": 3, "disagree": 0}, "on_each_pair's_order": {"agree": 3, "disagree": 0}, "mean_difference": 8.07, "mean_absolute_difference_as_percent_of_the_mean_size": 16.5, "mean_absolute_difference_in_changes_between_members_as_percent_of_their_mean_size": 3.6}, "ωB97M-V in C-PCM against ωB97M-V": {"on_each_member's_sign": {"agree": 3, "disagree": 0}, "on_each_pair's_order": {"agree": 3, "disagree": 0}, "mean_difference": -6.77, "mean_absolute_difference_as_percent_of_the_mean_size": 13.8, "mean_absolute_difference_in_changes_between_members_as_percent_of_their_mean_size": 23.9}}}]}